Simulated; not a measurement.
{"material": "amorphous Si₈₂La₁₁Mg₇ oxynitride with 26% N", "family": "silicate, aluminate and oxynitride glasses", "design": {"Al": 0, "Mg": 7, "Sr": 0, "La": 11, "Y": 0, "Sc": 0, "Ta": 0, "Ti": 0, "nitrogen": 26}, "nominal_atomic_percent": {"Si": 30.84, "La": 4.14, "Mg": 2.63, "O": 46.17, "N": 16.22}, "method": "One small cell of this glass, which a learned potential quenched from the melt. r²SCAN in the DFT code relaxed the atoms without spin, in a cell whose volume the potential had set, and HSE06 was run on the result. A gap lies between a cell's highest filled and lowest empty levels at Γ, so tail and defect states count. The formation energy is from the elements' crystals and O₂ and N₂ molecules, with no correction. The quench is many orders of magnitude faster than any real melt's, and the glass has no hydrogen or pores, so a deposited film may be denser or lighter. This composition may crystallise, unmix or lose nitrogen when it is really melted.", "check_against_measurements": "None of these values has been checked against measurements.", "atoms_in_the_cell": {"La": 3, "Mg": 3, "N": 13, "O": 36, "Si": 24}, "shows_crystalline_order": false, "formation_energy_ev_per_atom": -2.434, "r2scan_gap_ev": 3.509, "hse06_gap_ev": 4.871, "relaxation": {"converged": true, "steps": 20, "energy_change_ev": -0.217, "largest_force_left_ev_per_angstrom": 0.028}, "structure_from_the_learned_potential": {"cubic_cell_side_angstrom": 10.189, "positions_angstrom": {"La": [[3.801, 3.578, 5.967], [7.857, 4.617, 6.287], [3.451, 5.894, 9.231]], "Mg": [[7.592, 0.857, 1.717], [8.974, 9.676, 9.713], [3.818, 0.27, 4.011]], "N": [[9.81, 6.04, 0.335], [2.184, 0.718, 2.815], [8.082, 8.109, 3.518], [4.224, 1.859, 1.348], [6.632, 2.432, 2.574], [7.872, 6.423, 7.979], [0.053, 4.707, 5.388], [3.102, 0.027, 0.08], [2.273, 9.07, 7.759], [2.26, 5.69, 1.302], [2.004, 10.16, 5.46], [4.531, 4.385, 2.649], [2.328, 1.851, 7.733]], "O": [[7.942, 5.593, 2.293], [4.386, 0.015, 6.751], [3.453, 7.964, 5.673], [0.673, 0.23, 9.352], [7.352, 0.45, 4.081], [0.44, 7.673, 2.326], [1.755, 7.835, 10.141], [5.799, 9.876, 0.675], [4.852, 4.062, 8.038], [7.206, 2.726, 5.388], [4.907, 1.742, 4.615], [7.05, 8.885, 8.878], [5.298, 1.583, 9.054], [0.933, 7.302, 5.925], [0.407, 2.153, 4.377], [5.68, 3.806, 0.309], [10.119, 9.746, 3.931], [7.089, 7.658, 0.994], [8.117, 1.232, 10.018], [7.776, 8.797, 6.216], [5.565, 5.078, 5.181], [3.404, 6.142, 3.854], [2.106, 3.956, 3.68], [4.834, 7.532, 9.775], [5.815, 6.816, 3.13], [2.478, 5.264, 6.845], [9.684, 8.154, 8.834], [8.606, 3.685, 0.494], [7.34, 3.209, 8.459], [0.246, 5.708, 7.93], [1.646, 2.273, 0.341], [9.016, 9.669, 1.522], [5.602, 9.009, 4.756], [10.001, 4.191, 2.623], [5.637, 7.725, 7.082], [9.969, 2.6, 8.65]], "Si": [[7.273, 9.115, 4.677], [1.925, 9.291, 9.402], [2.761, 0.412, 7.02], [1.009, 6.806, 1.051], [7.23, 7.911, 7.532], [1.091, 0.679, 4.098], [2.904, 5.04, 2.7], [9.517, 8.797, 2.772], [0.947, 5.695, 6.441], [1.184, 1.82, 8.994], [5.765, 3.155, 9.009], [2.591, 1.282, 1.295], [9.373, 6.591, 8.844], [5.311, 3.125, 1.807], [9.123, 4.876, 1.422], [8.557, 2.654, 9.467], [4.658, 0.748, 0.117], [0.5, 3.775, 4.047], [4.977, 5.621, 3.784], [7.253, 7.026, 2.47], [6.501, 1.928, 4.185], [6.108, 8.399, 10.161], [4.787, 8.713, 6.157], [1.981, 8.492, 6.15]]}}, "structure_relaxed_by_dft": {"cubic_cell_side_angstrom": 10.189, "positions_angstrom": {"La": [[3.721, 3.637, 5.964], [8.019, 4.649, 6.31], [3.563, 5.808, 9.335]], "Mg": [[7.719, 0.878, 1.758], [9.005, 9.659, 9.688], [4.148, 0.646, 3.519]], "N": [[9.801, 6.016, 0.307], [2.207, 0.712, 2.882], [8.046, 8.125, 3.508], [4.258, 1.753, 1.496], [6.701, 2.457, 2.524], [7.741, 6.488, 8.017], [0.209, 4.67, 5.35], [3.089, 0.014, 0.133], [2.313, 9.068, 7.796], [2.265, 5.685, 1.339], [1.753, 10.171, 5.607], [4.557, 4.386, 2.586], [2.314, 1.879, 7.792]], "O": [[7.949, 5.588, 2.332], [4.275, 0.149, 6.617], [3.371, 8.053, 5.592], [0.699, 0.227, 9.42], [7.404, 0.493, 4.048], [0.41, 7.618, 2.334], [1.76, 7.813, 10.165], [5.795, 9.815, 0.749], [4.857, 3.979, 7.991], [7.511, 2.816, 5.251], [5.065, 1.933, 4.63], [7.038, 8.938, 8.883], [5.275, 1.516, 9.123], [0.905, 7.28, 6.016], [0.372, 2.116, 4.328], [5.588, 3.753, 0.254], [10.096, 9.729, 3.895], [7.111, 7.598, 0.982], [8.143, 1.215, 10.045], [7.724, 8.813, 6.198], [5.616, 5.01, 5.17], [3.405, 5.962, 3.972], [2.134, 3.812, 3.564], [4.865, 7.525, 9.784], [5.784, 6.804, 3.146], [2.447, 5.331, 7.067], [9.714, 8.131, 8.806], [8.506, 3.714, 0.49], [7.332, 3.142, 8.451], [10.147, 5.599, 7.81], [1.676, 2.289, 0.395], [9.039, 9.623, 1.492], [5.581, 9.112, 4.685], [9.994, 4.157, 2.593], [5.531, 7.884, 7.041], [9.976, 2.614, 8.724]], "Si": [[7.259, 9.166, 4.657], [1.936, 9.263, 9.419], [2.669, 0.443, 7.035], [0.998, 6.782, 1.043], [7.114, 7.96, 7.517], [1.08, 0.638, 4.144], [2.919, 4.983, 2.702], [9.51, 8.762, 2.759], [0.944, 5.68, 6.485], [1.19, 1.816, 9.054], [5.753, 3.072, 8.97], [2.564, 1.25, 1.338], [9.282, 6.604, 8.827], [5.345, 3.113, 1.791], [9.107, 4.871, 1.423], [8.542, 2.642, 9.493], [4.654, 0.681, 0.192], [0.536, 3.718, 3.998], [4.999, 5.558, 3.794], [7.231, 7.019, 2.488], [6.649, 2.033, 4.165], [6.141, 8.388, 10.165], [4.691, 8.845, 6.052], [1.912, 8.511, 6.197]]}}, "run_times": ["a learned potential's quench at 7 K/ps in LAMMPS, 4 melts to a run, 4 runs (396 to 399 atoms): 2,874 to 2,998 s each on 4 vCPUs (Intel Xeon).", "a learned potential's quench of 6 small cells in LAMMPS (80 atoms): 256 s on 4 vCPUs (AMD EPYC).", "r²SCAN relaxation, 6 runs (77 to 80 atoms): 23 to 107 s each on 16 vCPUs (AMD EPYC, Intel Xeon).", "r²SCAN single point, 6 runs (77 to 80 atoms): 6 to 19 s each on 16 vCPUs (AMD EPYC, Intel Xeon).", "HSE06 single point, 6 runs (77 to 80 atoms): 17 to 46 s each on 16 vCPUs (AMD EPYC, Intel Xeon)."]}